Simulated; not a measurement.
{"what": "One Ar atom of 25 eV hits Si(100)-(2×1), with one H on each dimer atom, along the normal, as an ion from a plasma would", "aimed_at": "a point 0.1 Å from the middle of the widest gap between the top atoms", "series": "Other records change one of the energy, the projectile, the angle, the aim and the surface.", "method": "Born–Oppenheimer dynamics on r²SCAN forces from plane-wave PAW DFT in VASP, at a cutoff of 400 eV, with the PAW files Si_GW, H_GW and Ar_GW, the Γ point, Gaussian smearing of 0.08 eV and no dipole correction. Our script moved the atoms by velocity Verlet, with a varying time step. The slab was relaxed in r²SCAN, to forces of 0.04 eV/Å, and starts at rest, with no thermal or zero-point motion. The Ar arrives as a neutral atom with 25 eV far from the surface, and stands for an ion that has been neutralised on its way in. The atoms at the slab's back are on weak springs, with friction and a mass of at least 16 daltons, so that they take up the shock as a deep solid would. Atoms over 6.1 Å to the side of the first contact have a weaker friction, which takes up what would have spread sideways, unless the projectile has touched them or they're off their sites. Spin-polarised states are tried as atoms come loose. They're also tried every 70 steps while a bond is broken. If a trial's state is lower, and the atom or group that gains the moment is loose, that gets the difference back as motion, having been pulled back by too high a state. Otherwise the difference is lost. Whatever comes clear of the slab is taken out of the cell, and its energy is corrected for the rest of its way by calculating it and the slab apart. The run ends 60 fs after the last atom had 1 eV or was on its way out, or at a limit of time or steps. It goes on for up to 510 fs after the hardest collision while a halogen, or a projectile heavier than He, is driven in and most of the energy is potential, since it may then rebound. If a bond has changed, an atom other than H is over 2 Å from its place, or the slab has gained or lost an atom, it's then relaxed with its back held, which is a sudden quench.", "surface": "The slab was cut from the bulk crystal, with 7 atomic layers and an H-capped back. The lowest 2 layers and their H are held. This is the flat monohydride, whereas a wafer that was last cleaned in HF is rougher and richer in H. For this impact it was repeated sideways, to 2 times the area and thickened by 2.7 Å of its crystal. The cell is Si₁₄₄H₄₈, over 236 Å², and 13.1 Å thick. Here only 64 atoms count as its back, and the rest are free.", "known_errors": "This is one trajectory, and no yield or mean. The first collision changes smoothly with the aim and the energy, but what leaves and what damage stays can change wholly with a shift of a few tenths of an Å, as a real surface's vibrations would bring. The surface is undamaged, where one under a plasma is soon disordered. The electrons stay in their ground state, so an ion's neutralisation energy and any heating of the electrons are left out. Along the part of its path that lies no more than 1 Å outside the slab, Lindhard and Scharff's formula puts the projectile's loss to them at 1.3 eV (5% of its energy), which is only a rough guide for so slow an atom. The usual cells' sizes and frictions were tested with the learned potential NEP89 and a ZBL repulsion, on 780 impacts of Ar at 25 to 75 eV on 13 surfaces, against cells of about 800 to 1,500 atoms, which for the amorphous ones were wider but no deeper. The projectile's fate was the same in 97%, and the energy that it kept differed by a mean 0.4% of the impact's. Where either cell lost an atom off its top, both lost as many in about 70%. The counts of broken bonds differed by 28% of their mean. This sort of impact hasn't been checked against measurements.", "depths": "Depths count down from the host's top, which is the highest atom of its own elements in the slab at rest, outside any loose molecule, and are negative above that. Bonds are judged by distance.", "first_atoms_near_the_line_of_flight_in_r²SCAN": [{"atom": "Si", "depth_Å": 1.22, "off_the_line_by_Å": 1.91, "bonded_to": "4 Si", "its_shortest_bond_Å": 2.35}, {"atom": "Si", "depth_Å": 2.45, "off_the_line_by_Å": 0.15, "bonded_to": "4 Si", "its_shortest_bond_Å": 2.38}, {"atom": "Si", "depth_Å": 3.84, "off_the_line_by_Å": 1.83, "bonded_to": "4 Si", "its_shortest_bond_Å": 2.37}, {"atom": "Si", "depth_Å": 6.65, "off_the_line_by_Å": 1.8, "bonded_to": "4 Si", "its_shortest_bond_Å": 2.34}], "outcome_in_r²SCAN": "The Ar hasn't left by the end, when it's 3.4 Å beneath the host's top, with 0.0 eV of kinetic energy. Nothing leaves within 551 fs. The impact reaches the slab's back, so the slab wasn't relaxed.", "the_trajectory_in_r²SCAN": {"fs": 551, "steps": 271, "the_projectile's_greatest_depth_Å": 3.77, "its_closest_approaches_Å": {"H": 2.74, "Si": 1.6}, "falls_to_a_lower_electronic_state": ["0.12 eV at 111 fs"], "greatest_kinetic_energy_of_one_of_the_slab's_atoms_eV": {"Si": {"in_the_trajectory": 12.08, "from_a_head-on_collision_of_two_free_atoms": 24.24}, "H": {"in_the_trajectory": 0.07, "from_a_head-on_collision_of_two_free_atoms": 2.4, "note": "This leaves out the H atoms at the slab's back, which were given a mass of 16 daltons."}}, "where_the_energy_is_at_the_end_eV": {"the_motion_of_all_that_left": 0.0, "the_motion_of_all_that_stayed": 2.87, "potential_energy": 10.46, "taken_up_by_friction": 11.41, "lost_in_changes_of_electronic_state": 0.23, "lost_by_the_total's_error": 0.03}, "some_steps": {"columns": ["fs", "the projectile's depth, Å", "its kinetic energy, eV", "its nearest atom, Å", "the slab's kinetic energy, eV", "the potential energy, eV"], "rows": [[1.2, -2.77, 25.02, "H 3.03", 0.0, -0.02], [7.1, -2.12, 24.97, "H 2.81", 0.0, 0.03], [13.0, -1.47, 24.83, "H 2.74", 0.01, 0.18], [19.0, -0.82, 24.28, "Si 2.80", 0.01, 0.77], [25.1, -0.17, 22.22, "Si 2.39", 0.05, 2.8], [31.6, 0.47, 16.84, "Si 2.02", 0.5, 7.74], [39.9, 1.09, 6.29, "Si 1.60", 5.11, 13.73], [41.8, 1.19, 3.87, "Si 1.62", 7.76, 13.47], [166.4, 2.22, 0.07, "Si 3.23", 4.14, 18.38], [291.8, 3.09, 0.12, "Si 2.51", 5.4, 14.27], [417.2, 3.77, 0.01, "Si 2.76", 3.18, 12.4], [542.6, 3.41, 0.01, "Si 2.71", 2.77, 10.68]]}}, "the_hardest_collision": {"about": "The step with the greatest force on the projectile, before anything had left. Its potential energy counts from the slab at rest and the projectile far away, and is a single point in each method on r²SCAN's structures. ", "fs": 39.9, "depth_Å": 1.09, "nearest_atom": "Si", "distance_Å": 1.6, "r²SCAN_force_eV_per_Å": 26.6, "the_projectile's_kinetic_energy_eV": 6.29, "potential_energy_eV": {"r²SCAN": 13.73, "r²SCAN+rVV10": 13.55, "PBEsol": 12.86, "RPBE": 14.25}, "the_methods'_spread": "1.39 eV, which is 6% of the impact's energy"}, "starting_structure": {"about": "36 atoms at and beneath the first contact, relaxed in r²SCAN. All places are in Cartesian Å, with x and y from the aim, and z from the host's top. The line of flight crosses x = y = 0 at z = -0.01.", "cell": [[10.872, 10.872, 0.0], [-10.872, 10.872, 0.0], [0.0, 0.0, 27.1]], "r²SCAN_gap_on_these_k-points_eV": 1.33, "atoms": ["H 2.70 -0.11 1.39", "H -0.02 -2.83 1.39", "H -0.28 2.87 1.40", "H -3.00 0.15 1.40", "Si -0.66 3.25 0.00", "Si -3.38 0.53 0.00", "Si 4.78 -2.19 0.00", "Si 2.06 -4.91 0.00", "Si 3.08 -0.49 -0.01", "Si 0.36 -3.20 -0.01", "Si -2.36 4.95 -0.01", "Si -5.08 2.23 -0.01", "Si -1.58 1.46 -1.21", "Si 1.13 4.17 -1.21", "Si -4.30 -1.26 -1.21", "Si 3.85 -3.98 -1.21", "Si 1.29 -1.42 -1.22", "Si 4.01 1.30 -1.22", "Si -1.43 -4.13 -1.22", "Si -0.15 0.02 -2.45", "Si 2.57 2.74 -2.45", "Si -2.87 -2.70 -2.45", "Si 2.57 -2.70 -2.71", "Si -2.86 2.73 -2.71", "Si 5.29 0.02 -2.71", "Si -0.14 -5.42 -2.71", "Si 1.21 1.38 -3.84", "Si -1.51 -1.34 -3.84", "Si 3.93 -1.34 -4.03", "Si 1.22 -4.06 -4.03", "Si -1.50 4.09 -4.03", "Si -4.22 1.37 -4.03", "Si 2.55 0.04 -5.29", "Si -0.17 -2.67 -5.29", "Si -0.11 2.70 -5.30", "Si -2.83 -0.01 -5.30"]}, "run_times": ["r²SCAN relaxation in VASP (192 atoms): 1,666 s on 32 vCPUs (AMD EPYC).", "single points of a free atom or molecule in VASP, in several spin states (r²SCAN) (1 atoms): 32 s on 16 vCPUs (AMD EPYC).", "a leg of a r²SCAN trajectory in VASP, 6 runs (193 atoms): 1,450 to 7,551 s each on 32 vCPUs (AMD EPYC).", "single points in VASP (r²SCAN, r²SCAN+rVV10, PBEsol, RPBE), 2 runs (192 to 193 atoms): 317 to 453 s each on 32 vCPUs (AMD EPYC, Intel Xeon).", "single points of a free atom or molecule in VASP, in several spin states (r²SCAN, r²SCAN+rVV10, PBEsol, RPBE) (1 atoms): 54 s on 16 vCPUs (AMD EPYC).", "r²SCAN single point in VASP, with Bader's charges by critic2 (192 atoms): 299 s on 32 vCPUs (Intel Xeon)."]}